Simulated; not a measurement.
{"reaction": "RhCl(PF3) + Cl2 → RhCl3(PF3)", "what": "Oxidative addition in the gas: the metal inserts into the Cl–Cl bond of Cl2.", "about": "One reaction of two uncharged molecules in the gas. The first is a precursor for atomic layer or chemical vapour deposition, a fragment of one or the product of its earlier exchanges, and the other a co-reactant, etchant, by-product or radical that it may meet. Such reactions run where doses overlap, and are only analogues of those on a surface. The reaction was listed by rule, so the same pair may react faster in another way, and its molecules may never have been made. Each is taken as a monomer, though some, such as BH3 and many of Al's, dimerise. Formulas show which atoms are joined, and no multiple bonds.", "method": {"program": "PySCF 2.15.1, in Gaussian basis sets with density fitting. Elements beyond Kr have scalar-relativistic core potentials, and lighter ones no relativity.", "search": "The learned potential OrbMol-v2 searched each molecule's shapes, conformers and spins. It sought the path from random guesses with the bonds half made, and by drawing the free molecules together, and followed each saddle down on both sides. Isomers of one complex are taken to interconvert freely.", "structures": "The lowest few forms of each molecule and the lowest path's saddles were relaxed in ωB97X-D3(BJ), in def2-TZVP with def2-SVP on C and H. So were that path's intermediates, and the reactants' complex and the deepest one where the potential binds them by over 34 kJ/mol, in one whole spin. That functional also gave the harmonic vibrations (by finite differences), the dipoles, the Mayer bond orders and the Hirshfeld charges, whose free atoms are spherical, spin-restricted Hartree–Fock ones.", "energies": "Single points on those structures in def2-TZVPD, with no counterpoise correction. ωB97M-V is the main method, and each molecule has the spin that is lowest in it. Open shells are unrestricted, and so is a singlet saddle, pair's complex or molecule with a partly filled d shell, where ωB97X-D3(BJ) finds that lower. Those states were tested for stability only in that functional, from which the others start. The d⁰ molecules of Cr, Ru and Os were tested too, unless a doubt says otherwise, but are taken as open shells only where all four functionals prefer that by 8 kJ/mol or more, since exact exchange favours it. Other singlet molecules are restricted and untested. r²SCAN has no exact exchange, and usually puts barriers too low. Spin–orbit coupling is left out, but for the levels of free O, OH and halogen atoms, which are from separate first-order PBE0 runs in our DFT code.", "CCSD(T)": "On restricted Hartree–Fock orbitals with a frozen core, in def2-TZVPP, plus MP2's change on going to def2-QZVPP. It isn't extrapolated to a complete basis. Transition metals' outer s and p shells, and the d shells of Ga to Br and In to I, are correlated in these valence bases with no counterpoise correction, which overbinds their saddles and complexes (by up to 26 kJ/mol, or 39%, in a few tests in MP2).", "thermal_terms": "Ideal gases at 1 bar, of rigid rotors with unscaled harmonic vibrations, each in one conformer. The entropy of modes under about 100 cm⁻¹ is damped by Grimme's formula. All the methods share these terms.", "rates": "Transition-state theory from the free reactants over each saddle, with Eckart's tunnelling. That is in series with their meeting, as hard spheres 5 Å across, and with the products' parting, by detailed balance with such a meeting (or for a single product, with its falling apart at kT/h). They're forward rates, in the limit of high pressure, with any complex in a steady state. An error of 10 kJ/mol changes one eightfold at 300 °C. The shared entropies' error can be tenfold too, and isn't in the spread."}, "known_errors": ["Against measurements on small molecules, ωB97M-V missed three of our five marks. Its reaction enthalpies are off by 7 kJ/mol on average (8%) in 27 cases with no transition metal, which passed, and by 20 (24%) in 14 with one, which missed. Its 16 rates of abstraction are off threefold on average, which passed. Its 12 other rates are off twentyfold, and their changes between like cases by 106%, which missed. The worst are its only two of transition metals: Ti(NMe2)4 with NH3 is ten million times too slow, for no known reason, and Fe(CO)4 with H2, which changes spin, 20,000 times too fast. Its 20 activation energies are off by 7 kJ/mol (42%), which missed. In that order CCSD(T), which lacks that Ti case, is off by 6%, 16%, elevenfold, eightfold and 21%. Four more cases have no calculated rate. Nearly all the rates are of silanes and germanes, and none is of Mo, W, Ru, Rh or Ir, nor of an exchange between centres, a silylation, an addition to an oxo or a transfer of O.", "In 47 random cases with a rate, most of them small, a separate search from other random starts gave one over ten times higher in 1 (2%), by 300,000 times, and over ten times lower in 2.", "DFT refines only the potential's lowest saddle for a stage, unless that fails. "], "molecules": {"RhCl(PF3)": {"spin": "triplet", "other_spins_over_it_kJ_mol": {"singlet, as one determinant that mixes spins (⟨S²⟩ is 0.83 in ωB97M-V), so the pure spin's gap can be twice this": {"ωB97M-V": 23.7, "PW6B95-D3(BJ)": 21.1, "PBE0-D3(BJ)": 24.2, "r²SCAN-D4": 28.0}}, "charges_e": ["Rh +0.35"], "dipole_D": 4.16, "symmetry_number": 3}, "Cl2": {"spin": "singlet", "reacting_bonds": ["Cl–Cl 1.98 Å, order 1.10"], "charges_e": ["Cl -0.00"], "dipole_D": 0.0, "symmetry_number": 2}, "RhCl3(PF3)": {"spin": "singlet", "other_spins_over_it_kJ_mol": {"triplet": {"ωB97M-V": 33.0, "PW6B95-D3(BJ)": 27.3, "PBE0-D3(BJ)": 22.0, "r²SCAN-D4": 14.4}}, "reacting_bonds": ["Rh–Cl 2.26 Å, order 0.96"], "charges_e": ["Rh +0.41"], "dipole_D": 2.52, "symmetry_number": 1}}, "the_parted_bond_in_the_product": "Cl–Cl 4.48 Å, order 0.10", "reaction_enthalpy_at_298_K_kJ_mol": {"ωB97M-V": -228.8, "PW6B95-D3(BJ)": -237.6, "PBE0-D3(BJ)": -240.0, "r²SCAN-D4": -289.5, "CCSD(T)": -257.8, "range": "60.7 kJ/mol, 24% of their mean size", "signs": "agree"}, "of_which_zero_point_kJ_mol": 6.5, "reaction_entropy_at_298_K_J_mol_K": -156.8, "ωB97M-V_reaction_free_energy_at_1_bar_kJ_mol": {"100 °C": -169.9, "200 °C": -153.7, "300 °C": -137.7, "400 °C": -121.7}, "paths": [{"whole_spin": "singlet", "tries": 64, "path": "The lowest found, which DFT didn't confirm whole, so it has no rate. A lower one may exist.", "stages": [{"no_saddle_in_DFT": "The potential has one between the reactants' complex and the product. DFT converged one from it, but its descents didn't reach those minima.", "electronic_energy_of_the_potentials_saddle_over_the_free_reactants_kJ_mol": {"ωB97M-V": -56.6, "PW6B95-D3(BJ)": -77.2, "PBE0-D3(BJ)": -80.8, "r²SCAN-D4": -123.1, "range": "66.5 kJ/mol, 79% of their mean size", "signs": "agree"}}]}, {"whole_spin": "triplet", "tries": 240, "path": "The lowest found. A lower one may exist.", "stages": [{"saddle_between": "the reactants' complex and the product, by descents in DFT", "imaginary_mode_cm-1": "79i", "enthalpy_over_the_free_reactants_at_298_K_kJ_mol": {"ωB97M-V": -13.4, "PW6B95-D3(BJ)": -25.0, "PBE0-D3(BJ)": -29.7, "r²SCAN-D4": -63.2, "range": "49.8 kJ/mol, 152% of their mean size", "signs": "agree"}, "of_which_zero_point_kJ_mol": 0.3, "entropy_at_298_K_J_mol_K": -132.0, "parting": ["Cl–Cl 2.02 Å, order 0.99"], "forming": ["Rh–Cl 3.88 Å, order 0.09", "Rh–Cl 2.44 Å, order 0.45"], "charge_on_the_first_reactants_atoms_e": -0.08, "spin_on_them": 1.86, "structure_Å": "Rh 0.00 0.00 0.00; Cl 1.48 -1.69 0.38; F 0.06 3.16 -1.03; P 0.76 1.76 -1.07; F 2.19 2.21 -0.68; F 0.94 1.63 -2.61; Cl -3.55 0.10 1.56; Cl -2.20 1.00 0.36"}], "lowest_complexes_found": [{"what": "the reactants' complex", "enthalpy_over_the_free_reactants_at_298_K_kJ_mol": {"ωB97M-V": -32.6, "PW6B95-D3(BJ)": -33.4, "PBE0-D3(BJ)": -35.0, "r²SCAN-D4": -46.5, "range": "13.9 kJ/mol, 38% of their mean size", "signs": "agree"}, "entropy_at_298_K_J_mol_K": -121.3, "parting": ["Cl–Cl 1.99 Å, order 1.07"], "forming": ["Rh–Cl 3.87 Å, order 0.02", "Rh–Cl 2.62 Å, order 0.29"], "charge_on_the_first_reactants_atoms_e": -0.13, "spin_on_them": 1.92}]}], "rates": {"whole_spin": "triplet", "caution": "The singlet path has no rate, and may lie lower, so the real rate may be far higher than the one given.", "°C": [100, 200, 300, 400], "log10_rate_constant_cm3_per_molecule_and_s": {"ωB97M-V": [-11.6, -11.9, -12.0, -12.2], "PW6B95-D3(BJ)": [-10.1, -10.6, -11.0, -11.3], "PBE0-D3(BJ)": [-9.7, -10.2, -10.6, -10.9], "r²SCAN-D4": [-9.5, -9.5, -9.4, -9.4], "range": [2.1, 2.4, 2.6, 2.8]}, "ωB97M-V_log10_chance_per_collision": [-2.0, -2.4, -2.6, -2.8], "ωB97M-V_limited_at_300_°C_by": "a saddle", "ωB97M-V_tunnelling_factor_at_the_highest_saddle": [1.0, 1.0, 1.0, 1.0]}, "doubts": ["A single product has to lose its energy in collisions, so at a reactor's low pressure the rate can be far lower, or the product may fall apart in another way.", "The singlet path has no rate, and may lie lower, so the real rate may be far higher than the one given.", "Some of these results are doubtful; see the notes after them."], "notes_on_the_results": {"doubts": ["The rate is the triplet path's, which the products in their lowest spins can reach only by a change of spin. That crossing wasn't calculated, and can make it far slower, unless they can first form in that spin at little cost.", "Its highest saddle lies below the free reactants in electronic energy, where transition-state theory overstates the rate. No barrier was sought on the way into the complex before it.", "The product's values are for its lowest isomer, whose new ligands are 166° apart. The path may end in a higher isomer that has them side by side, and no way between the two was sought."]}, "run_times": ["search over shapes, conformers and spins, with the learned potential OrbMol-v2, 3 runs (2 to 8 atoms): 12 to 34 s each on 4 vCPUs (AMD EPYC, Intel Xeon).", "ωB97X-D3(BJ) relaxations and vibrations, and single points in four functionals, in PySCF, 2 runs (6 to 8 atoms): 1,642 to 16,331 s each on 16 vCPUs (AMD EPYC).", "ωB97X-D3(BJ) relaxations and vibrations, and single points in four functionals, in PySCF (2 atoms): 15 s on 4 vCPUs (Intel Xeon).", "search for a reaction's path, with the learned potential OrbMol-v2, 3 runs (8 atoms): 134 to 300 s each on 16 vCPUs (AMD EPYC).", "ωB97X-D3(BJ) saddle search and vibrations, and single points in four functionals, in PySCF, 2 runs (8 atoms): 4,446 to 12,325 s each on 8 vCPUs (AMD EPYC).", "ωB97X-D3(BJ) relaxation of a complex, its vibrations, and single points in four functionals, in PySCF (8 atoms): 2,217 s on 8 vCPUs (AMD EPYC).", "CCSD(T) in PySCF, with no result as it passed its time limit: 24,004 s on 32 vCPUs (AMD EPYC).", "CCSD(T) in PySCF, with no result as it passed its time limit: 24,004 s on 60 vCPUs (Intel Xeon).", "CCSD(T) in a triple-zeta basis, and MP2 in that and a quadruple-zeta one, in PySCF, 2 runs (6 to 8 atoms): 2,657 to 5,219 s each on 16 vCPUs (AMD EPYC, Intel Xeon).", "CCSD(T) in a triple-zeta basis, and MP2 in that and a quadruple-zeta one, in PySCF (2 atoms): 20 s on 4 vCPUs (AMD EPYC)."]}